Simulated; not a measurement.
{"material": "P6₃/mmc Os(0001) on Pn-3m SiC₂N₄(111)", "family": "metals on semiconductors and insulators", "design": {"substrate": "SiC2N4", "film": "Os", "fit": 1}, "method": "One abrupt interface between two stoichiometric slabs in vacuum, at 0 K, with the film strained to the substrate. Indices are on the axes of each space group's standard setting. Each crystal was relaxed beforehand in r²SCAN+rVV10 in VASP. The learned potential PET-MAD ranked its faces and endings, and with D3 chose the arrangement, and but for magnetic metals and some other magnets set the film's thinning and inner displacements and each slab's far face, which DFT holds as they are. r²SCAN+rVV10 in our DFT code (PAW, 480 eV, dipole correction) relaxed up to 6 Å on each side of the interface, and the same atoms of each slab alone, for up to three pairs of endings. The values are those of the pair with the highest work of separation less the cost of its two cuts, which is the potential's less what the bare slabs gain in DFT. That pair's bare substrate is then looked up in a table, made once beforehand, of the slabs that this library's calculations relaxed for the same cut of that face. The lowest in the same cell and on the same k-mesh is taken, unless one on another mesh, or in a smaller cell that tiles this one, is clearly lower. Any with more paired anions is passed over. The table's slab is run as it stands, in this cell and on this k-mesh, and here it's 0.51 J/m² lower than the search's own. So the work of separation, the substrate's bare levels and the dipole are that slab's. The bare film is the search's own, and may not be its lowest. The field that carries the joined cell's band edges to the interface is still fitted with the search's own slab. Band edges are those of the unstrained bulk crystals in HSE06, plus any spin–orbit shift, lined up by the atoms' potentials in each slab's middle, and followed to the interface along any field there.", "check_against_measurements": {"summary": "The barriers were compared with published measurements on 249 pairs, whatever face was measured and with a pair's two barriers related by its measured gap, and were 0.45 eV off for electrons and 0.53 for holes (root mean square), with the largest misses on wide gaps. Their differences between two substrates under one metal beat predicting none, though for electrons only narrowly without the gaps of over 5 eV, but those between two metals on one substrate didn't: they were 0.44 eV off against 0.38, though 70% of those measured at 0.2 eV or more had the right sign. The works were compared with those of 62 pairs, mostly from liquid drops on ceramics or glass and then raised by 28% (the median by which the solid metals' calculated surface energies exceed their liquids' measured surface tensions), and were 0.76 J/m² too high on average, most of all on nitrides, SiC and diamond, and their differences were worse than predicting none (1.04 against 0.54 J/m²). The dipole is unchecked. Where two metals' barriers were calculated to differ by 0.65 eV or more, the measured difference was typically a third of that, so a ranking of metals is the calculation's, and may not hold in real contacts. The 25 electron barriers that were calculated at 0.6 eV or less, with 1.5 eV or more for holes, were 0.5 eV too low on average. About a fifth of the library was added after this comparison: most of its magnets, ordered alloys and semimetals, every crystal of over 24 atoms, and those with Pr, Nd or a noble gas. Eleven electron barriers with those metals, seven of them Cr's, were then 0.77 eV off, or 0.43 without Cr on BN, which was 2.2 eV too low. Three more were stopped unfinished.", "properties": {"electron barrier": {"bar": "missed, with an error in a change of substrate of 0.63 eV, against a bar of 0.40 and 1.31 for predicting no change", "least_change_taken_as_resolved": "0.65 eV"}, "hole barrier": {"bar": "missed, with an error in a change of substrate of 0.80 eV, against a bar of 0.40 and 1.71 for predicting no change", "least_change_taken_as_resolved": "0.8 eV"}}, "failed": {"a barrier's change between two metals on one substrate": "an error of 0.44 eV, against a bar of 0.40 and 0.38 for predicting no change", "work of separation": "an error in a change of 1.04 J/m², against a bar of 0.45 and 0.54 for predicting no change"}}, "known_limit": "Against measurements of liquid metals on crystals with a gap, this method's works of separation did worse than predicting no change. They are those of ideal, clean faces, and can be many times the measured ones, above all on diamond, SiC and nitrides.", "warnings": ["Nothing tests how far the two crystals would react in time, or whether this interface could be grown. Other faces, endings or oxygen contents can give very different values."], "caution": "Some of these results are doubtful; see the notes after them.", "substrate": {"formula": "SiC2N4", "space_group": "Pn-3m", "lattice_lengths_A": [6.639, 6.639, 6.639], "face": "(111)", "cells_in_the_ending": 1, "outer_planes_before_relaxing": "SiN, N₃ at 0.8 Å, C₄ at 1.2 Å, N₃ at 1.6 Å", "on_the_relaxed_bare_face": "each element's outermost atom lies at a depth of 0.0 Å for N, 0.4 Å for C and 0.8 Å for Si", "hse06_gap_eV": 5.56, "r2scan_rvv10_gap_without_spin_orbit_coupling_eV": 4.79, "spin_orbit_coupling_included": false, "bare_ionisation_energy_eV": null, "bare_electron_affinity_eV": null}, "film": {"formula": "Os", "space_group": "P6_3/mmc", "lattice_lengths_A": [2.728, 2.728, 4.315], "face": "(0001)", "cells_in_the_ending": 1, "outer_planes_before_relaxing": "Os, Os at 2.2 Å", "note": "The lattice lengths are the unstrained crystal's, and the bare levels the strained film's.", "bare_work_function_eV": 5.5}, "fit": "12 cells of Os(0001) on 1 of SiC₂N₄(111), with [01-10] along [10-1], in 76.4 Å² and 142 atoms; the film is strained by −0.7% and −0.7% in the plane and +0.4% along its normal", "values": {"electron_barrier_eV": 2.77, "hole_barrier_eV": 2.8, "work_of_separation_J_per_m2": 0.84, "shortest_distance_across_A": 2.17, "interface_dipole_eV": null}, "standard_errors": {}, "definitions": {"electron_barrier_eV": "The substrate's conduction edge less the Fermi level.", "hole_barrier_eV": "The Fermi level less the substrate's valence edge.", "work_of_separation_J_per_m2": "The energy to part the interface into two relaxed slabs, with the film still strained.", "shortest_distance_across_A": "The shortest distance between an atom of the substrate and one of the film.", "interface_dipole_eV": "How far joining raises the film's levels against the substrate's, from where a common vacuum level puts them."}, "search": ["the learned potential PET-MAD, with D3's dispersion, relaxed 32 placings, and has a work of separation of 1.25 J/m² for this one, against its own bare slabs", "SiC₂N₄ ends, before relaxing and in one cell of its face, in SiN, N₃ at 0.8 Å, C₄ at 1.2 Å, N₃ at 1.6 Å", "Os ends, before relaxing and in one cell of its face, in Os, Os at 2.2 Å"], "other_endings": [], "bonding": "shortest distance across 2.17 Å (Os–N, the film's atom first); contacts within 1.17 times their covalent radii and 0.7 Å of both atoms' shortest: Os–N 5.2 per nm² at 2.17–2.27 Å, Os–Si 1.3 per nm² at 2.38 Å", "structure": {"cell_A": [[9.39, 0.0, 0.0], [-4.695, 8.132, 0.0], [0.0, 0.0, 43.2]], "symbols": "N Si N N N C C C C N N N Si N N Si N N N C C C C N N N Si N N Si N N N C C C C N N N Si N N Si N N N C C C C N N N Si N N Si N N N C C C C N N N Si N Os Os Os Os Os Os Os Os Os Os Os Os Os Os Os Os Os Os Os Os Os Os Os Os Os Os Os Os Os Os Os Os Os Os Os Os Os Os Os Os Os Os Os Os Os Os Os Os Os Os Os Os Os Os Os Os Os Os Os Os Os Os Os Os Os Os Os Os Os Os Os Os", "substrate_atoms": 70, "positions_from_the_learned_potential_A": [[8.86, 0.62, 6.65], [-0.16, 5.29, 8.06], [1.47, 5.18, 8.03], [-1.08, 3.93, 7.84], [-0.88, 6.76, 8.06], [9.13, 0.3, 7.77], [2.37, 4.34, 8.13], [7.15, 3.52, 7.93], [-0.58, 7.96, 8.17], [3.31, 3.6, 8.18], [6.02, 3.11, 7.97], [4.3, 0.99, 8.28], [4.57, 2.59, 8.74], [-4.64, 8.08, 8.94], [4.73, 2.71, 10.38], [-4.69, 8.13, 10.57], [-3.33, 7.33, 11.21], [3.33, 7.34, 11.21], [0.01, 1.57, 11.24], [4.69, 2.71, 11.6], [-2.35, 6.78, 11.6], [2.35, 6.78, 11.6], [-0.0, 2.71, 11.6], [-1.37, 6.21, 12.0], [1.37, 6.21, 12.0], [-0.0, 3.84, 12.0], [0.0, 5.42, 12.55], [4.69, 2.71, 12.8], [0.0, 5.42, 14.23], [4.69, 2.71, 14.47], [6.06, 1.92, 15.03], [3.33, 1.92, 15.03], [4.69, 4.29, 15.03], [0.0, 5.42, 15.43], [7.04, 1.36, 15.43], [2.35, 1.36, 15.43], [4.69, 5.42, 15.43], [8.02, 0.79, 15.83], [1.37, 0.79, 15.83], [4.69, 6.55, 15.83], [0.0, 0.0, 16.39], [0.0, 5.42, 16.63], [0.0, 0.0, 18.06], [-0.0, 5.42, 18.3], [1.37, 4.63, 18.86], [-1.37, 4.63, 18.86], [0.0, 7.0, 18.86], [0.0, 0.0, 19.26], [2.35, 4.07, 19.26], [-2.35, 4.07, 19.26], [4.69, -0.0, 19.26], [3.3, 3.51, 19.74], [6.06, 3.52, 19.71], [4.69, 1.13, 19.68], [4.69, 2.71, 20.18], [-4.68, 8.13, 20.47], [4.74, 2.68, 21.91], [9.28, 0.17, 22.11], [-3.35, 7.78, 22.86], [3.24, 7.44, 22.65], [-0.3, 1.82, 22.48], [4.84, 2.61, 23.09], [-2.36, 7.1, 22.64], [2.27, 6.72, 22.68], [-0.35, 2.91, 22.97], [-1.36, 6.44, 22.43], [1.34, 5.95, 22.74], [-0.48, 4.0, 23.52], [-0.2, 5.76, 23.55], [4.95, 2.53, 24.33], [0.26, 5.22, 36.55], [-0.53, 6.57, 34.45], [0.26, 5.22, 32.26], [-0.53, 6.57, 30.09], [0.25, 5.21, 27.9], [-0.51, 6.57, 25.74], [2.6, 1.15, 36.55], [1.82, 2.51, 34.45], [2.6, 1.15, 32.26], [1.82, 2.51, 30.11], [2.61, 1.14, 27.91], [1.82, 2.49, 25.84], [-2.09, 6.57, 36.55], [-2.87, 7.93, 34.45], [-2.09, 6.57, 32.26], [-2.87, 7.93, 30.1], [-2.09, 6.57, 27.92], [-2.89, 7.93, 25.81], [-2.09, 3.86, 36.55], [-2.87, 5.22, 34.45], [-2.09, 3.86, 32.26], [-2.87, 5.22, 30.11], [-2.08, 3.86, 27.9], [-2.89, 5.24, 25.84], [0.26, 2.51, 36.55], [-0.53, 3.86, 34.45], [0.26, 2.51, 32.26], [-0.53, 3.86, 30.1], [0.25, 2.51, 27.91], [-0.52, 3.85, 25.77], [-4.44, 7.93, 36.55], [-0.53, 1.15, 34.45], [-4.44, 7.93, 32.26], [-0.53, 1.16, 30.1], [-4.43, 7.93, 27.93], [-0.53, 1.13, 25.84], [4.95, 5.22, 36.55], [4.17, 6.57, 34.45], [4.95, 5.22, 32.26], [4.17, 6.57, 30.11], [4.95, 5.21, 27.92], [4.17, 6.57, 25.84], [7.3, 1.15, 36.55], [6.52, 2.51, 34.45], [7.3, 1.15, 32.26], [6.52, 2.51, 30.1], [7.3, 1.15, 27.93], [6.53, 2.49, 25.8], [2.6, 6.57, 36.55], [1.82, 7.93, 34.45], [2.6, 6.57, 32.26], [1.82, 7.93, 30.11], [2.6, 6.57, 27.94], [1.84, 7.92, 25.85], [2.6, 3.86, 36.55], [1.82, 5.22, 34.45], [2.6, 3.86, 32.26], [1.82, 5.21, 30.1], [2.61, 3.86, 27.92], [1.86, 5.21, 25.83], [4.95, 2.51, 36.55], [4.17, 3.86, 34.45], [4.95, 2.51, 32.26], [4.17, 3.86, 30.1], [4.95, 2.5, 27.92], [4.15, 3.89, 25.8], [0.26, 7.93, 36.55], [4.17, 1.15, 34.45], [0.26, 7.93, 32.26], [4.17, 1.15, 30.1], [0.25, 7.93, 27.93], [4.15, 1.13, 25.79]], "relaxed_positions_A": [[8.86, 0.62, 6.65], [-0.16, 5.29, 8.06], [1.47, 5.18, 8.03], [-1.08, 3.93, 7.84], [-0.88, 6.76, 8.06], [9.13, 0.3, 7.77], [2.37, 4.34, 8.13], [7.15, 3.52, 7.93], [-0.58, 7.96, 8.17], [3.31, 3.6, 8.18], [6.02, 3.11, 7.97], [4.3, 0.99, 8.28], [4.57, 2.59, 8.74], [-4.64, 8.08, 8.94], [4.73, 2.71, 10.38], [-4.69, 8.13, 10.57], [-3.33, 7.33, 11.21], [3.33, 7.34, 11.21], [0.01, 1.57, 11.24], [4.69, 2.71, 11.6], [-2.35, 6.78, 11.6], [2.35, 6.78, 11.6], [0.0, 2.71, 11.6], [-1.37, 6.21, 12.0], [1.37, 6.21, 12.0], [0.0, 3.84, 12.0], [0.0, 5.42, 12.55], [4.69, 2.71, 12.8], [0.0, 5.42, 14.23], [4.69, 2.71, 14.47], [6.06, 1.92, 15.03], [3.33, 1.92, 15.03], [4.69, 4.29, 15.03], [0.0, 5.42, 15.43], [7.04, 1.36, 15.43], [2.35, 1.36, 15.43], [4.69, 5.42, 15.43], [8.02, 0.79, 15.83], [1.37, 0.79, 15.83], [4.69, 6.55, 15.83], [0.0, 0.0, 16.39], [0.0, 5.42, 16.63], [0.0, 0.0, 18.06], [0.0, 5.42, 18.3], [1.37, 4.63, 18.86], [-1.37, 4.63, 18.86], [0.0, 7.0, 18.86], [0.0, 0.0, 19.26], [2.35, 4.07, 19.26], [-2.35, 4.07, 19.26], [4.69, 0.0, 19.26], [3.32, 3.51, 19.69], [6.06, 3.5, 19.67], [4.69, 1.13, 19.67], [4.7, 2.71, 20.2], [-4.69, 8.17, 20.46], [4.73, 2.7, 21.9], [9.24, 0.16, 22.12], [-3.38, 7.78, 22.8], [3.24, 7.35, 22.6], [-0.44, 1.8, 22.52], [4.86, 2.6, 23.08], [-2.44, 7.04, 22.58], [2.22, 6.7, 22.61], [-0.41, 2.9, 22.99], [-1.48, 6.32, 22.42], [1.23, 6.01, 22.64], [-0.44, 3.99, 23.55], [-0.25, 5.77, 23.54], [4.98, 2.5, 24.31], [0.27, 5.21, 36.57], [-0.52, 6.56, 34.48], [0.26, 5.21, 32.29], [-0.52, 6.57, 30.08], [0.26, 5.21, 27.92], [-0.5, 6.54, 25.78], [2.61, 1.14, 36.57], [1.83, 2.5, 34.48], [2.61, 1.14, 32.29], [1.83, 2.49, 30.09], [2.62, 1.13, 27.92], [1.82, 2.48, 25.87], [-2.08, 6.57, 36.57], [-2.87, 7.92, 34.48], [-2.08, 6.56, 32.29], [-2.87, 7.92, 30.09], [-2.09, 6.56, 27.94], [-2.89, 7.93, 25.85], [-2.08, 3.86, 36.57], [-2.87, 5.21, 34.48], [-2.08, 3.85, 32.29], [-2.86, 5.2, 30.09], [-2.08, 3.85, 27.92], [-2.87, 5.24, 25.87], [0.27, 2.5, 36.57], [-0.52, 3.85, 34.48], [0.26, 2.5, 32.29], [-0.52, 3.85, 30.08], [0.26, 2.5, 27.93], [-0.51, 3.84, 25.81], [-4.43, 7.92, 36.57], [-0.52, 1.14, 34.48], [-4.43, 7.92, 32.29], [-0.52, 1.15, 30.1], [-4.43, 7.92, 27.93], [-0.52, 1.1, 25.87], [4.96, 5.21, 36.57], [4.18, 6.56, 34.48], [4.96, 5.21, 32.29], [4.18, 6.56, 30.09], [4.96, 5.2, 27.93], [4.17, 6.57, 25.86], [7.31, 1.14, 36.57], [6.52, 2.5, 34.48], [7.31, 1.14, 32.29], [6.52, 2.5, 30.09], [7.31, 1.14, 27.94], [6.51, 2.49, 25.85], [2.61, 6.57, 36.57], [1.83, 7.92, 34.48], [2.61, 6.56, 32.29], [1.83, 7.92, 30.09], [2.61, 6.56, 27.94], [1.87, 7.89, 25.88], [2.61, 3.86, 36.57], [1.83, 5.21, 34.48], [2.61, 3.85, 32.29], [1.82, 5.2, 30.09], [2.61, 3.86, 27.94], [1.87, 5.21, 25.87], [4.96, 2.5, 36.57], [4.18, 3.85, 34.48], [4.96, 2.5, 32.29], [4.18, 3.85, 30.09], [4.96, 2.5, 27.95], [4.17, 3.86, 25.82], [0.27, 7.92, 36.57], [4.18, 1.14, 34.48], [0.26, 7.92, 32.29], [4.18, 1.14, 30.09], [0.26, 7.92, 27.94], [4.17, 1.15, 25.84]], "largest_force_eV_per_A": 0.077}, "notes_on_the_results": {"warnings": ["Alone, the slab of SiC₂N₄ has states deep in its gap, as a face that isn't fully reconstructed does. Its bare levels, the dipole and the work may therefore be far from a real surface's, and so may the line-up where the crystals hardly bond.", "Alone, the slab of SiC₂N₄ has rearranged, moving an atom of N by 3.1 Å. Its bare levels are that slab's, and the work is measured against it.", "The method joins the film to the table's slab again only where under 0.5 J/m² of work is left, so this joined cell is the search's own, and may not be the lowest. A lower one would have a higher work, and could have another line-up and dipole.", "The comparison with measurements had each search's own bare slabs and joined cell, so it doesn't test a work that is found this way."], "why_null": "Values of bare_ionisation_energy_eV, bare_electron_affinity_eV and interface_dipole_eV that aren't known to be sound are left out."}, "run_times": ["structure search with the learned potential PET-MAD and D3 (142 atoms): 579 s on 16 vCPUs (AMD EPYC).", "r²SCAN+rVV10 potentials and edges of a bulk crystal in our DFT code (14 atoms): 5 s on 16 vCPUs (AMD EPYC).", "HSE06 band edges of a bulk crystal in our DFT code (14 atoms): 7 s on 16 vCPUs (AMD EPYC).", "r²SCAN+rVV10 relaxation of a slab in our DFT code, 4 runs (70 to 142 atoms): 45 to 199 s each on 16 vCPUs (AMD EPYC).", "r²SCAN+rVV10 single point of a slab in our DFT code, 3 runs (70 to 142 atoms): 36 to 238 s each on 16 vCPUs (AMD EPYC).", "r²SCAN+rVV10 single point of the table's slab in our DFT code (70 atoms): 31 s on 16 vCPUs (AMD EPYC).", "HSE06 band edges of SiC₂N₄, at listed points and over the zone, in our DFT code (14 atoms): 13 s on 16 vCPUs (AMD EPYC)."]}